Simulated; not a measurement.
{"formula": "Fr2SiP2", "space_group": "Ibam", "property": "orbital make-up of the electronic states", "method": {"name": "r²SCAN+rVV10, with Löwdin's projections of the states", "program": "our DFT code", "known_error": "In our tests on 61 crystals, our DFT code and VASP agreed within 0.05 eV on a centre and 1 point on a share nine times in ten, but another choice of orbitals often changes a share by 10 to 60% of itself, and typically moves a centre by 0.1 eV, or by 0.3 for an early metal's d and 0.7 for a metal's p."}, "notes": ["Our DFT code projects the states on free atoms' orbitals, made orthogonal by Löwdin's method, and our own script averages over energy, so counts and shares are approximate.", "A shell's centre is the mean energy of the middle 80% of its filled states, over all its element's atoms, and its marks are the means around their 10% and 90% points. Its count includes its share of the bonds, so a formally empty shell has one too.", "Energies are from the valence-band top, and states are counted down to −17 eV. A shell may have gaps between its marks, so its centre is a mean and needn't be a level. Weight in a distant band can pull a mark far out, and the centre too.", "The shares of the highest filled and the lowest empty state are means over any states that are degenerate with them. Those within 0.3 eV can differ, since a flatter band nearby can outweigh that state.", "The values leave out spin–orbit coupling.", "The remaining notes are on the crystal's structure and ground state.", "Nearly all the compounds of Fr from which the hull is built are copies of like elements' compounds, so a missing competing phase is likelier than usual.", "The gap in r²SCAN+rVV10 is typically 20 to 30% too narrow, by our tests."], "caution": "Some of these results are doubtful; see the notes after them.", "structure": {"cell": {"a": 7.574, "b": 14.443, "c": 6.204}, "sites": [["Fr", "8j", 0.1664, 0.3492, 0], ["Si", "4a", 0, 0, 0.25], ["P", "8j", 0.1505, 0.0849, 0]], "relaxed_in": "r²SCAN+rVV10", "starting_structure": "a guess, made by putting other elements into another crystal's structure, with its cell estimated from like compounds, by learned potentials and a fit to DFT's volumes"}, "values": {"filled_shells": {"Si 3p": {"electrons_per_atom": 2.5, "centre_eV": null, "lower_mark_eV": null, "upper_mark_eV": -1.9}, "P 3p": {"electrons_per_atom": 4.2, "centre_eV": -2.22, "lower_mark_eV": -6.0, "upper_mark_eV": -0.7}}, "shares_within_0.3_eV_of_the_valence_band_top_percent": {"P 3p": 95, "the rest": 5}, "shares_within_0.3_eV_of_the_conduction_band_bottom_percent": {"P 3p": 20, "Si 3p": 7, "the rest": 73}, "shares_of_the_highest_filled_state_percent": {"P 3p": 97, "the rest": 3}, "shares_of_the_lowest_empty_state_percent": {"P 3p": 16, "Si 3p": 12, "the rest": 73}}, "ground_state": {"method": "r²SCAN+rVV10", "program": "our DFT code", "energy_above_hull_meV_per_atom": 0, "magnetic_order": "none"}, "notes_on_the_results": {"notes": ["Part of Si 3p lies far down, among the s bands, which pull its lower mark down to −11.0 eV, and can pull its centre too, which comes out at −5.43 eV, so neither is given as a value.", "The rest of the states lies in shells that aren't named, such as most elements' outer s, or in no orbital, as between the atoms. At the conduction-band bottom it is so large that the named shells are a poor description. Most metals' empty p shells aren't projected on, so their neighbours' counts and shares take in part of that weight."]}, "run_times": {"this_property": ["Our DFT code, r²SCAN+rVV10 single point with density of states (10 atoms, 5×5×5 k-mesh, 10×10×10 k-mesh for the density of states): 42 s on 16 vCPUs (Intel Xeon)."]}}